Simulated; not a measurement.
{"material": "P-3m1 HfS₂(0001) on Pnma CaSc₂O₄(100)", "family": "junctions of semiconductors and insulators", "design": {"substrate": "CaSc2O4", "film": "HfS2", "fit": 1}, "method": "One abrupt interface between two stoichiometric slabs in vacuum, at 0 K, with the film strained to the substrate. Indices are on the axes of each space group's standard setting. Each crystal was relaxed beforehand in r²SCAN+rVV10 in VASP. The learned potential PET-MAD ranked its faces and endings, and with D3 chose the arrangement, and but for magnetic metals and some other magnets set the film's thinning and inner displacements and each slab's far face, which DFT holds as they are. r²SCAN+rVV10 in our DFT code (PAW, 480 eV, dipole correction) relaxed up to 6 Å on each side of the interface, and the same atoms of each slab alone, for up to three pairs of endings. The values are those of the pair with the highest work of separation less the cost of its two cuts, which is the potential's less what the bare slabs gain in DFT. Band edges are those of the unstrained bulk crystals in HSE06, plus any spin–orbit shift from r²SCAN in VASP, lined up by the atoms' potentials in each slab's middle, and followed to the interface along any field there.", "check_against_measurements": {"summary": "The valence offsets were compared with published measurements on 103 pairs, whatever face was measured, and the conduction offsets on 40, many of them derived from measured gaps. They were 0.91 and 0.93 eV off (root mean square). Half of the valence offsets were within 0.38 eV, but 19 missed by over 1 eV, and the worst by 3.9 eV. Sorted afterwards, those with a face that is said to be made neutral by a partly filled plane, or with a warning of a field, did no better than predicting no change, and those with a gap of over 6 eV were about 1.2 eV off. The work and the dipole are unchecked. About a fifth of the library was added after this comparison: most of its magnets, ordered alloys and semimetals, every crystal of over 24 atoms, and those with Pr, Nd or a noble gas.", "properties": {"valence offset": {"bar": "missed, with a mean error in a change of 0.92 eV, against a bar of 0.35 and 1.76 for predicting no change", "least_change_taken_as_resolved": "0.95 eV"}, "conduction offset": {"bar": "missed, with a mean error in a change of 0.70 eV, against a bar of 0.35 and 1.42 for predicting no change", "least_change_taken_as_resolved": "0.95 eV"}}}, "warnings": ["Only those faces of CaSc₂O₄ that have small cells were tried, so it may have one of lower energy.", "Nothing tests how far the two crystals would react in time, or whether this interface could be grown. Other faces, endings or oxygen contents can give very different values."], "caution": "Some of these results are doubtful; see the notes after them.", "substrate": {"formula": "CaSc2O4", "space_group": "Pnma", "lattice_lengths_A": [9.422, 3.139, 11.103], "face": "(100)", "cells_in_the_ending": 1, "outer_planes_before_relaxing": "Ca, O at 0.3 Å, O at 1.1 Å, Sc₂O at 1.6 Å (the cut goes through a plane of Ca₂, and leaves it partly filled, with Ca)", "on_the_relaxed_bare_face": "each element's outermost atom lies at a depth of 0.0 Å for Ca, 0.1 Å for O and 1.3 Å for Sc", "hse06_gap_eV": 5.2, "r2scan_rvv10_gap_without_spin_orbit_coupling_eV": 3.99, "spin_orbit_coupling_included": false, "bare_ionisation_energy_eV": 5.53, "bare_electron_affinity_eV": 0.33}, "film": {"formula": "HfS2", "space_group": "P-3m1", "lattice_lengths_A": [3.63, 3.63, 5.885], "face": "(0001)", "cells_in_the_ending": 1, "outer_planes_before_relaxing": "S, Hf at 1.4 Å, S at 2.9 Å", "on_the_relaxed_bare_face": "each element's outermost atom lies at a depth of 0.0 Å for S and 1.4 Å for Hf", "note": "The lattice lengths are the unstrained crystal's, and the bare levels the strained film's.", "hse06_gap_eV": 1.85, "r2scan_rvv10_gap_without_spin_orbit_coupling_eV": 1.33, "spin_orbit_coupling_included": true, "bare_ionisation_energy_eV": 6.86, "bare_electron_affinity_eV": 5.01}, "fit": "6 cells of HfS₂(0001) on 2 of CaSc₂O₄(100), with [1-100] along [010], in 69.7 Å² and 184 atoms; the film is strained by +2.0% and −0.1% in the plane and −0.4% along its normal", "values": {"valence_offset_eV": -0.91, "conduction_offset_eV": -4.26, "work_of_separation_J_per_m2": 0.35, "shortest_distance_across_A": 2.81, "interface_dipole_eV": 0.42, "alignment": "staggered (type II), with the lower conduction edge in HfS₂ and the higher valence edge in CaSc₂O₄"}, "standard_errors": {}, "definitions": {"valence_offset_eV": "The film's valence edge less the substrate's.", "conduction_offset_eV": "The film's conduction edge less the substrate's.", "work_of_separation_J_per_m2": "The energy to part the interface into two relaxed slabs, with the film still strained.", "shortest_distance_across_A": "The shortest distance between an atom of the substrate and one of the film.", "interface_dipole_eV": "How far joining raises the film's levels against the substrate's, from where a common vacuum level puts them."}, "search": ["the learned potential PET-MAD, with D3's dispersion, relaxed 32 placings, and has a work of separation of 0.68 J/m² for this one", "CaSc₂O₄ ends, before relaxing and in one cell of its face, in Ca, O at 0.3 Å, O at 1.1 Å, Sc₂O at 1.6 Å (the cut goes through a plane of Ca₂, and leaves it partly filled, with Ca)", "HfS₂ ends, before relaxing and in one cell of its face, in S, Hf at 1.4 Å, S at 2.9 Å"], "other_endings": [], "bonding": "shortest distance across 2.81 Å (S–Ca, the film's atom first); contacts within 1.17 times their covalent radii and 0.7 Å of both atoms' shortest: S–Ca 2.9 per nm² at 2.81–3.00 Å", "structure": {"cell_A": [[6.279, 0.0, 0.0], [0.0, 11.103, 0.0], [0.0, 0.0, 56.0]], "symbols": "Ca O O Sc O Sc O O Sc Sc O O O Ca Ca O O Sc O Sc O O Sc Sc O O O Ca Ca O O Sc O Sc O O Sc Sc O O O Ca Ca O O O Sc Sc O O Sc Sc O O O Ca Ca O O Sc O Sc O O Sc Sc O O O Ca Ca O O Sc O Sc O O Sc Sc O O O Ca Ca O O Sc O Sc O O Sc Sc O O O Ca Ca O O O Sc Sc O O Sc Sc O O O Ca S Hf S S Hf S S Hf S S Hf S S Hf S S Hf S S Hf S S Hf S S Hf S S Hf S S Hf S S Hf S S Hf S S Hf S S Hf S S Hf S S Hf S S Hf S S Hf S S Hf S S Hf S S Hf S S Hf S S Hf S", "substrate_atoms": 112, "positions_from_the_learned_potential_A": [[2.36, 9.28, 7.47], [0.79, 7.64, 7.6], [0.79, 10.88, 8.17], [2.35, 1.17, 8.87], [2.36, 4.76, 8.77], [2.35, 6.74, 8.76], [0.78, 2.29, 9.34], [2.36, 8.76, 9.73], [0.79, 4.31, 9.97], [0.79, 9.88, 10.32], [0.79, 6.43, 10.22], [2.36, 0.26, 10.64], [2.35, 3.62, 11.44], [0.78, 1.82, 11.81], [2.36, 7.18, 11.85], [0.78, 9.2, 12.23], [0.78, 5.81, 13.01], [2.35, 4.36, 13.42], [2.35, 0.84, 13.42], [2.35, 9.86, 13.51], [0.78, 3.15, 13.98], [2.35, 7.95, 14.37], [0.78, 1.25, 14.85], [0.78, 6.74, 14.93], [0.78, 10.26, 14.93], [2.35, 5.29, 15.35], [2.35, 1.92, 16.14], [0.78, 3.85, 16.48], [2.35, 9.4, 16.59], [0.78, 7.47, 16.93], [0.78, 10.84, 17.72], [2.35, 1.19, 18.13], [2.35, 4.71, 18.13], [2.35, 6.8, 18.22], [0.78, 2.4, 18.69], [2.35, 8.7, 19.08], [0.78, 4.31, 19.56], [0.78, 9.91, 19.64], [0.78, 6.4, 19.64], [2.35, 0.26, 20.06], [2.36, 3.66, 20.82], [0.78, 1.64, 21.24], [2.35, 7.37, 21.29], [0.79, 9.17, 21.62], [0.78, 5.84, 22.43], [2.34, 0.85, 22.82], [2.35, 4.33, 22.77], [2.35, 9.86, 23.12], [0.78, 3.19, 23.28], [2.35, 7.84, 23.75], [0.78, 1.18, 24.3], [0.78, 6.72, 24.23], [0.78, 10.3, 24.31], [2.35, 5.28, 24.82], [2.35, 2.08, 25.39], [0.78, 3.72, 25.58], [5.5, 9.28, 7.47], [3.93, 7.64, 7.6], [3.93, 10.88, 8.17], [5.49, 1.17, 8.87], [5.49, 4.76, 8.77], [5.49, 6.74, 8.76], [3.92, 2.29, 9.34], [5.5, 8.76, 9.73], [3.93, 4.31, 9.97], [3.93, 9.88, 10.32], [3.93, 6.43, 10.22], [5.49, 0.26, 10.64], [5.49, 3.62, 11.44], [3.92, 1.82, 11.81], [5.5, 7.18, 11.85], [3.92, 9.2, 12.23], [3.92, 5.81, 13.01], [5.49, 4.36, 13.42], [5.49, 0.84, 13.42], [5.49, 9.86, 13.51], [3.92, 3.15, 13.98], [5.49, 7.95, 14.37], [3.92, 1.25, 14.85], [3.92, 6.74, 14.93], [3.92, 10.26, 14.93], [5.49, 5.29, 15.35], [5.49, 1.92, 16.14], [3.92, 3.85, 16.48], [5.49, 9.4, 16.59], [3.92, 7.47, 16.93], [3.92, 10.84, 17.72], [5.49, 1.19, 18.13], [5.49, 4.71, 18.13], [5.49, 6.8, 18.22], [3.92, 2.4, 18.69], [5.49, 8.7, 19.08], [3.92, 4.31, 19.56], [3.92, 9.91, 19.64], [3.92, 6.4, 19.64], [5.49, 0.26, 20.06], [5.49, 3.66, 20.82], [3.92, 1.64, 21.24], [5.5, 7.37, 21.29], [3.93, 9.17, 21.62], [3.92, 5.83, 22.42], [5.49, 0.85, 22.82], [5.48, 4.33, 22.77], [5.48, 9.87, 23.12], [3.92, 3.19, 23.3], [5.49, 7.84, 23.75], [3.91, 1.22, 24.29], [3.92, 6.69, 24.22], [3.92, 10.32, 24.31], [5.49, 5.28, 24.81], [5.48, 2.08, 25.4], [3.92, 3.75, 25.72], [5.93, 2.28, 48.53], [4.9, 0.42, 47.11], [0.72, 0.43, 45.69], [5.97, 2.28, 42.69], [4.93, 0.43, 41.26], [0.75, 0.43, 39.84], [5.97, 2.28, 36.83], [4.93, 0.43, 35.4], [0.75, 0.43, 33.98], [6.0, 2.23, 31.06], [5.01, 0.39, 29.55], [0.82, 0.49, 28.13], [5.93, 5.98, 48.53], [4.9, 4.12, 47.11], [0.72, 4.13, 45.69], [5.97, 5.98, 42.69], [4.93, 4.13, 41.26], [0.75, 4.13, 39.84], [5.97, 5.98, 36.83], [4.93, 4.13, 35.4], [0.75, 4.13, 33.98], [6.01, 6.05, 30.98], [4.94, 4.12, 29.75], [0.78, 4.11, 28.3], [2.79, 4.13, 48.53], [1.76, 2.27, 47.11], [3.86, 2.28, 45.69], [2.83, 4.13, 42.69], [1.79, 2.28, 41.26], [3.89, 2.28, 39.84], [2.83, 4.13, 36.83], [1.79, 2.28, 35.4], [3.89, 2.28, 33.98], [2.84, 4.16, 31.07], [1.84, 2.22, 29.71], [3.93, 2.31, 28.26], [5.93, 9.68, 48.53], [4.9, 7.82, 47.11], [0.72, 7.83, 45.69], [5.97, 9.68, 42.69], [4.93, 7.83, 41.26], [0.75, 7.83, 39.84], [5.97, 9.68, 36.83], [4.93, 7.83, 35.4], [0.75, 7.83, 33.98], [6.05, 9.63, 30.9], [4.99, 7.85, 29.46], [0.83, 7.77, 28.03], [2.79, 7.83, 48.53], [1.76, 5.97, 47.11], [3.86, 5.98, 45.69], [2.83, 7.83, 42.69], [1.79, 5.98, 41.26], [3.89, 5.98, 39.84], [2.83, 7.83, 36.83], [1.79, 5.98, 35.4], [3.89, 5.98, 33.98], [2.91, 7.87, 30.91], [1.84, 6.02, 29.61], [3.94, 5.89, 28.12], [2.79, 0.43, 48.53], [1.76, 9.67, 47.11], [3.86, 9.68, 45.69], [2.83, 0.43, 42.69], [1.79, 9.68, 41.26], [3.89, 9.68, 39.84], [2.83, 0.43, 36.83], [1.79, 9.68, 35.4], [3.89, 9.68, 33.98], [2.9, 0.34, 30.98], [1.86, 9.69, 29.44], [3.97, 9.71, 28.04]], "relaxed_positions_A": [[2.36, 9.28, 7.47], [0.79, 7.64, 7.6], [0.79, 10.88, 8.17], [2.35, 1.17, 8.87], [2.36, 4.76, 8.77], [2.35, 6.74, 8.76], [0.78, 2.29, 9.34], [2.36, 8.76, 9.73], [0.79, 4.31, 9.97], [0.79, 9.88, 10.32], [0.79, 6.43, 10.22], [2.36, 0.26, 10.64], [2.35, 3.62, 11.44], [0.78, 1.82, 11.81], [2.36, 7.18, 11.85], [0.78, 9.2, 12.23], [0.78, 5.81, 13.01], [2.35, 4.36, 13.42], [2.35, 0.84, 13.42], [2.35, 9.86, 13.51], [0.78, 3.15, 13.98], [2.35, 7.95, 14.37], [0.78, 1.25, 14.85], [0.78, 6.74, 14.93], [0.78, 10.26, 14.93], [2.35, 5.29, 15.35], [2.35, 1.92, 16.14], [0.78, 3.85, 16.48], [2.35, 9.4, 16.59], [0.78, 7.47, 16.93], [0.78, 10.84, 17.72], [2.35, 1.19, 18.13], [2.35, 4.71, 18.13], [2.35, 6.8, 18.22], [0.78, 2.4, 18.69], [2.35, 8.7, 19.08], [0.78, 4.31, 19.56], [0.78, 9.91, 19.64], [0.78, 6.4, 19.64], [2.35, 0.26, 20.06], [2.36, 3.65, 20.83], [0.78, 1.64, 21.21], [2.35, 7.36, 21.25], [0.78, 9.18, 21.64], [0.78, 5.82, 22.42], [2.35, 0.86, 22.83], [2.36, 4.34, 22.75], [2.35, 9.86, 23.11], [0.78, 3.19, 23.31], [2.35, 7.85, 23.75], [0.78, 1.18, 24.28], [0.78, 6.72, 24.2], [0.78, 10.31, 24.32], [2.35, 5.31, 24.84], [2.35, 2.07, 25.44], [0.78, 3.73, 25.55], [5.5, 9.28, 7.47], [3.93, 7.64, 7.6], [3.93, 10.88, 8.17], [5.49, 1.17, 8.87], [5.49, 4.76, 8.77], [5.49, 6.74, 8.76], [3.92, 2.29, 9.34], [5.5, 8.76, 9.73], [3.93, 4.31, 9.97], [3.93, 9.88, 10.32], [3.93, 6.43, 10.22], [5.49, 0.26, 10.64], [5.49, 3.62, 11.44], [3.92, 1.82, 11.81], [5.5, 7.18, 11.85], [3.92, 9.2, 12.23], [3.92, 5.81, 13.01], [5.49, 4.36, 13.42], [5.49, 0.84, 13.42], [5.49, 9.86, 13.51], [3.92, 3.15, 13.98], [5.49, 7.95, 14.37], [3.92, 1.25, 14.85], [3.92, 6.74, 14.93], [3.92, 10.26, 14.93], [5.49, 5.29, 15.35], [5.49, 1.92, 16.14], [3.92, 3.85, 16.48], [5.49, 9.4, 16.59], [3.92, 7.47, 16.93], [3.92, 10.84, 17.72], [5.49, 1.19, 18.13], [5.49, 4.71, 18.13], [5.49, 6.8, 18.22], [3.92, 2.4, 18.69], [5.49, 8.7, 19.08], [3.92, 4.31, 19.56], [3.92, 9.91, 19.64], [3.92, 6.4, 19.64], [5.49, 0.26, 20.06], [5.49, 3.65, 20.83], [3.92, 1.63, 21.21], [5.49, 7.36, 21.25], [3.92, 9.18, 21.64], [3.92, 5.82, 22.42], [5.49, 0.86, 22.84], [5.49, 4.34, 22.75], [5.49, 9.86, 23.11], [3.92, 3.21, 23.34], [5.49, 7.85, 23.75], [3.92, 1.2, 24.28], [3.92, 6.71, 24.2], [3.92, 10.32, 24.32], [5.49, 5.31, 24.84], [5.49, 2.07, 25.45], [3.92, 3.76, 25.63], [5.94, 2.27, 48.6], [4.9, 0.41, 47.18], [0.73, 0.42, 45.76], [5.97, 2.27, 42.75], [4.94, 0.42, 41.33], [0.76, 0.42, 39.91], [5.97, 2.27, 36.89], [4.94, 0.42, 35.47], [0.76, 0.42, 34.05], [6.01, 2.22, 31.09], [5.0, 0.4, 29.55], [0.82, 0.49, 28.14], [5.94, 5.97, 48.6], [4.9, 4.11, 47.18], [0.73, 4.12, 45.76], [5.97, 5.97, 42.75], [4.94, 4.12, 41.33], [0.76, 4.12, 39.91], [5.97, 5.97, 36.89], [4.94, 4.12, 35.47], [0.76, 4.12, 34.05], [6.0, 6.04, 31.06], [4.96, 4.11, 29.78], [0.78, 4.13, 28.32], [2.8, 4.12, 48.6], [1.76, 2.26, 47.18], [3.86, 2.27, 45.76], [2.84, 4.12, 42.75], [1.8, 2.27, 41.33], [3.9, 2.27, 39.91], [2.84, 4.12, 36.89], [1.8, 2.27, 35.47], [3.9, 2.27, 34.05], [2.84, 4.14, 31.12], [1.85, 2.22, 29.69], [3.94, 2.32, 28.27], [5.94, 9.67, 48.6], [4.9, 7.81, 47.18], [0.73, 7.82, 45.76], [5.97, 9.67, 42.75], [4.94, 7.82, 41.33], [0.76, 7.82, 39.91], [5.97, 9.67, 36.89], [4.94, 7.82, 35.47], [0.76, 7.82, 34.05], [6.05, 9.65, 30.95], [4.98, 7.85, 29.52], [0.82, 7.77, 28.11], [2.8, 7.82, 48.6], [1.76, 5.96, 47.18], [3.86, 5.97, 45.76], [2.84, 7.82, 42.75], [1.8, 5.97, 41.33], [3.9, 5.97, 39.91], [2.84, 7.82, 36.89], [1.8, 5.97, 35.47], [3.9, 5.97, 34.05], [2.9, 7.88, 30.98], [1.84, 6.01, 29.68], [3.93, 5.9, 28.2], [2.8, 0.42, 48.6], [1.76, 9.66, 47.18], [3.86, 9.67, 45.76], [2.84, 0.42, 42.75], [1.8, 9.67, 41.33], [3.9, 9.67, 39.91], [2.84, 0.42, 36.89], [1.8, 9.67, 35.47], [3.9, 9.67, 34.05], [2.9, 0.35, 31.0], [1.84, 9.69, 29.47], [3.97, 9.68, 28.08]], "largest_force_eV_per_A": 0.025}, "notes_on_the_results": {"warnings": ["CaSc₂O₄'s bare levels, and so the dipole, are those of its partly filled plane, and may be far from a real surface's. So may the line-up, where the crystals hardly bond."]}, "run_times": ["structure search with the learned potential PET-MAD and D3 (184 atoms): 163 s on 16 vCPUs (AMD EPYC).", "r²SCAN+rVV10 potentials and edges of a bulk crystal in our DFT code, 2 runs (3 to 28 atoms): 5 to 17 s each on 16 vCPUs (AMD EPYC, Intel Xeon).", "HSE06 band edges of a bulk crystal in our DFT code (28 atoms): 17 s on 60 vCPUs (AMD EPYC).", "HSE06 band edges of a bulk crystal in our DFT code (3 atoms): 8 s on 16 vCPUs (AMD EPYC).", "r²SCAN+rVV10 relaxation of a slab in our DFT code, 3 runs (72 to 184 atoms): 36 to 3,330 s each on 16 vCPUs (AMD EPYC, Intel Xeon).", "r²SCAN+rVV10 single point of a slab in our DFT code, 3 runs (72 to 184 atoms): 26 to 271 s each on 16 vCPUs (AMD EPYC, Intel Xeon)."]}